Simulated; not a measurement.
{"formula": "BaSrTi2O6", "space_group": "Fm-3m", "property": "relaxed structure and ground state", "method": {"name": "r²SCAN+D4", "program": "dft", "in_general": "The crystal is relaxed with density functional theory in a plane-wave PAW code, using r²SCAN+D4, with spin. That is r²SCAN, a meta-GGA functional, with the D4 correction for dispersion forces. DFT starts from a learned potential's guess (PET-MAD or PET-OMat) where that lies near the starting structure, and from the starting structure too where the guess goes far. A few collinear magnetic orders are tried wherever a moment survives, and the relaxation keeps the starting symmetry unless such an order lowers it. All this is at 0 K, for perfectly ordered crystals, without zero-point energy, spin–orbit coupling or a Hubbard U. D4 adds an attraction between pairs of atoms, whose strength goes by their elements, their numbers of neighbours and their estimated charges, and a term for triples. For many elements the pairs' strength can change abruptly with the number of neighbours, which put steps of up to 40 meV per atom in the energies of their measured crystals as we scaled the cells. Such steps turned up with Be, Na, Mg, K, Ca, Cr, Mn, Fe, Co, Ni, Rb, Sr, Tc, Ru, Pd, In, Sn, Cs, Ba, Eu, Re, Os, Tl and Pb, though seldom with some of them. Smaller ones, of up to about 7 meV per atom, also turned up with some of the other elements, most often Mo and W.", "caveats": ["The real crystal has Ba and Sr at random. This is an ordered cubic model of it, in which they alternate."]}, "notes": ["The dispersion term of r²SCAN+D4 can change abruptly with an atom's number of neighbours. As we scaled measured crystals' cells, this put steps of up to 14 meV per atom in the energies of some with Sr, and of up to 10 meV per atom in the energies of some with Ba. We didn't check this crystal or its elements' references for such a step. One could make its cell and energy wrong."], "values": {"volume_Å3_per_atom": 12.28, "density_g_per_cm3": 5.64, "formation_energy_eV_per_atom": -3.474, "band_gap_eV": 2.23, "least_direct_gap_eV": 2.23, "magnetic_order": "none"}, "structure": {"cell": {"a": 7.889}, "sites": [["Ba", "4a", 0, 0, 0], ["Sr", "4b", 0.5, 0.5, 0.5], ["Ti", "8c", 0.25, 0.25, 0.25], ["O", "24d", 0, 0.25, 0.25]], "relaxed_in": "r²SCAN+D4", "starting_structure": "a guess, made by putting Sr on some of the Ba sites of a supercell of BaTiO3", "before_relaxation": {"space_group": "Fm-3m", "cell": {"a": 7.899}, "sites": [["Ba", "4a", 0, 0, 0], ["Sr", "4b", 0.5, 0.5, 0.5], ["Ti", "8c", 0.25, 0.25, 0.25], ["O", "24d", 0, 0.25, 0.25]]}}, "notes_on_the_results": {"notes": ["Relaxed BaSrTi₂O₆: space group Fm-3m, 10 atoms in the primitive cell, 12.28 Å³ per atom, 5.64 g/cm³", "Neighbours: Ba has 12 O at 2.79 Å [BaO₁₂ cuboctahedron]. Sr has 12 O at 2.79 Å [SrO₁₂ cuboctahedron]. Ti has 6 O at 1.97 Å [TiO₆ octahedron]. O has 2 Ti at 1.97 Å (180° apart), 2 Ba at 2.79 Å and 2 Sr at 2.79 Å. The shortest Ba–Ti distance is 3.42 Å, Sr–Ti 3.42 Å, Ba–Sr 3.94 Å and Ti–Ti 3.94 Å.", "Formation energy: −3.474 eV per atom, from bcc Ba (space group Im-3m), fcc Sr (space group Fm-3m, ferromagnetic in r²SCAN+D4, unlike the real metal; the moments lower it by about 8 meV per atom), ω-Ti (space group P6/mmm; r²SCAN+D4 puts this form 18 meV per atom lower than hcp Ti) and O₂ molecules.", "Magnetism: no moments survive from a start with parallel spins.", "Band gap (r²SCAN+D4): 2.23 eV, direct, at Γ."]}, "run_times": {"this_calculation": ["The learned potential PET-MAD, first guess at the structure, which DFT may not use (10 atoms): 14 s on 4 vCPUs (AMD EPYC).", "r²SCAN+D4 single point, 2 runs (10 atoms): 7 s (4×4×4 k-mesh, spin-polarised) and 7 s (7×7×7 k-mesh) on 4 vCPUs (Intel Xeon).", "r²SCAN+D4 relaxation (10 atoms, 4×4×4 k-mesh, 6 steps): 6 s on 4 vCPUs (Intel Xeon).", "r²SCAN+D4 single point with band energies, 2 runs (10 atoms, 4×4×4 k-mesh): 5 s (bands at 2 k-points) and 7 s (bands at 32 k-points) on 4 vCPUs (Intel Xeon).", "Together these used 3.1 vCPU-minutes."]}}